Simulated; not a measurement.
{"series": "A monolayer of In₂S₃, of α-In₂Se₃'s type", "what_changes": "the density of added electrons", "about": "These values are gathered from the members' own records, and the series may have further members that aren't given here. A pair of members is compared in the methods that have both. The methods disagree on it if two put it in opposite orders, each by more than any stated margin, and it's otherwise too close to tell if one is within that margin. Signs are counted likewise. A percentage is null where the mean size is within the margin. Agreement between methods doesn't show that they're right.", "quantities": [{"quantity": "the potential's step in the polar form, in mV", "methods_and_checks": ["Plane-wave PAW DFT in VASP, for free-standing layers with static nuclei, each in its method's own structure. Each layer's type of structure is assumed, and it may never have been made in that form. A step is the electrostatic potential in the vacuum above less that below. The top of the reversal is the highest point of the path by which every cell reverses at once, with the lattice held and with no field or carriers. The response to carriers wasn't checked against measurements in these layers. The atoms are held."], "members": [{"member": "−10×10¹³ electrons/cm²", "r²SCAN+rVV10": -1230.7, "PBEsol": -1155.2, "PBEsol with spin–orbit coupling": -1153.5, "LDA": -1189.3}, {"member": "−3×10¹³ electrons/cm²", "r²SCAN+rVV10": -1513.6, "PBEsol": -1395.7, "PBEsol with spin–orbit coupling": -1394.1, "LDA": -1427.1}, {"member": "−1×10¹³ electrons/cm²", "r²SCAN+rVV10": -1596.9, "PBEsol": -1464.9, "PBEsol with spin–orbit coupling": -1463.5, "LDA": -1495.9}, {"member": "0×10¹³ electrons/cm²", "r²SCAN+rVV10": -1639.4, "PBEsol": -1499.5, "PBEsol with spin–orbit coupling": -1498.2, "LDA": -1530.6}, {"member": "+1×10¹³ electrons/cm²", "r²SCAN+rVV10": -1597.6, "PBEsol": -1463.6, "PBEsol with spin–orbit coupling": -1462.2, "LDA": -1495.0}, {"member": "+3×10¹³ electrons/cm²", "r²SCAN+rVV10": -1512.6, "PBEsol": -1389.8, "PBEsol with spin–orbit coupling": -1388.3, "LDA": -1421.4}], "agreement": {"margin": 0.5, "all methods": {"on_each_member's_sign": {"agree": 6, "disagree": 0}, "on_each_pair's_order": {"agree": 14, "disagree": 1}}, "PBEsol against r²SCAN+rVV10": {"on_each_member's_sign": {"agree": 6, "disagree": 0}, "on_each_pair's_order": {"agree": 14, "disagree": 1}, "mean_difference": 120.0, "mean_absolute_difference_as_percent_of_the_mean_size": 7.9, "mean_absolute_difference_in_changes_between_members_as_percent_of_their_mean_size": 15.9}, "PBEsol with spin–orbit coupling against r²SCAN+rVV10": {"on_each_member's_sign": {"agree": 6, "disagree": 0}, "on_each_pair's_order": {"agree": 14, "disagree": 1}, "mean_difference": 122.0, "mean_absolute_difference_as_percent_of_the_mean_size": 8.0, "mean_absolute_difference_in_changes_between_members_as_percent_of_their_mean_size": 15.8}, "LDA against r²SCAN+rVV10": {"on_each_member's_sign": {"agree": 6, "disagree": 0}, "on_each_pair's_order": {"agree": 14, "disagree": 1}, "mean_difference": 88.6, "mean_absolute_difference_as_percent_of_the_mean_size": 5.8, "mean_absolute_difference_in_changes_between_members_as_percent_of_their_mean_size": 16.6}}}, {"quantity": "the energy of the top of the reversal over the polar form, in meV per cell", "methods_and_checks": ["Plane-wave PAW DFT in VASP, for free-standing layers with static nuclei, each in its method's own structure. Each layer's type of structure is assumed, and it may never have been made in that form. A step is the electrostatic potential in the vacuum above less that below. The top of the reversal is the highest point of the path by which every cell reverses at once, with the lattice held and with no field or carriers. The response to carriers wasn't checked against measurements in these layers. The atoms are held."], "members": [{"member": "−10×10¹³ electrons/cm²", "r²SCAN+rVV10": 44.43, "PBEsol": 49.9, "LDA": 44.61}, {"member": "−3×10¹³ electrons/cm²", "r²SCAN+rVV10": 30.37, "PBEsol": 35.51, "LDA": 32.04}, {"member": "−1×10¹³ electrons/cm²", "r²SCAN+rVV10": 26.48, "PBEsol": 31.6, "LDA": 28.78}, {"member": "0×10¹³ electrons/cm²", "r²SCAN+rVV10": 24.63, "PBEsol": 29.75, "LDA": 27.26}, {"member": "+1×10¹³ electrons/cm²", "r²SCAN+rVV10": 26.16, "PBEsol": 31.37, "LDA": 28.65}, {"member": "+3×10¹³ electrons/cm²", "r²SCAN+rVV10": 28.98, "PBEsol": 34.54, "LDA": 31.41}], "agreement": {"margin": 0.05, "all methods": {"on_each_member's_sign": {"agree": 6, "disagree": 0}, "on_each_pair's_order": {"agree": 15, "disagree": 0}}, "PBEsol against r²SCAN+rVV10": {"on_each_member's_sign": {"agree": 6, "disagree": 0}, "on_each_pair's_order": {"agree": 15, "disagree": 0}, "mean_difference": 5.27, "mean_absolute_difference_as_percent_of_the_mean_size": 17.5, "mean_absolute_difference_in_changes_between_members_as_percent_of_their_mean_size": 2.9}, "LDA against r²SCAN+rVV10": {"on_each_member's_sign": {"agree": 6, "disagree": 0}, "on_each_pair's_order": {"agree": 15, "disagree": 0}, "mean_difference": 1.95, "mean_absolute_difference_as_percent_of_the_mean_size": 6.5, "mean_absolute_difference_in_changes_between_members_as_percent_of_their_mean_size": 13.0}}}]}